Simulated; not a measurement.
{"formula": "Na7NbP4", "space_group": "Pmn2_1", "property": "band gap", "method": {"name": "HSE06, without phonons or spin–orbit coupling, but for the values that name the coupling", "program": "dft", "known_error": "In our tests on 150 semiconductors to which it gave 1 to 4 eV, HSE06 missed the measured gap by 0.3 eV on average, and was up to about 1 eV too narrow in ionic ones."}, "notes": ["Coordinates of k are in the reciprocal axes of the conventional cell."], "structure": {"cell": {"a": 8.875, "b": 8.145, "c": 7.365}, "sites": [["Na", "2a", 0, 0.0718, 0], ["Na", "2a", 0, 0.3415, 0.3366], ["Na", "2a", 0, 0.9025, 0.4667], ["Na", "4b", 0.227, 0.1708, 0.6528], ["Na", "4b", 0.2447, 0.5637, 0.5148], ["Nb", "2a", 0, 0.6853, 0.8587], ["P", "2a", 0, 0.408, 0.7436], ["P", "2a", 0, 0.6622, 0.1817], ["P", "4b", 0.2233, 0.8358, 0.7658]], "relaxed_in": "r²SCAN", "starting_structure": "a guess, made by putting other elements into another crystal's structure, and relaxing or resizing it with learned potentials"}, "values": {"band_gap_eV": 1.9, "gap_type": "indirect", "valence_top_at": "Γ", "conduction_bottom_at": "zone-boundary point k = (0.5, 0, 0.5)", "least_direct_gap_eV": 2.01, "least_direct_gap_at": "zone-boundary point k = (0.5, 0, 0.5)", "band_gap_with_spin_orbit_eV": 1.89}, "ground_state": {"method": "r²SCAN", "program": "dft", "energy_above_hull_meV_per_atom": 0, "band_gap_eV": 1.55, "magnetic_order": "none"}, "notes_on_the_results": {"notes": ["The gap with spin–orbit coupling is HSE06's, less the 0.01 eV that the coupling takes from the gap in r²SCAN on this structure."]}, "run_times": {"this_property": ["HSE06 single point with band energies (24 atoms, 3×3×3 k-mesh, bands at 10 k-points): 1.9 min on 16 vCPUs (Intel Xeon).", "r²SCAN+SOC single point with band energies (24 atoms, 3×3×3 k-mesh, with a search for the band edges over many further k-points): 3.0 min on 16 vCPUs (Intel Xeon).", "Together these used 78 vCPU-minutes.", "Of these, the runs added for a study of the band edges with spin–orbit coupling (methods run: r²SCAN+SOC) used 48 vCPU-minutes.", "A calculation may also rest on runs that weren't added for it."]}}